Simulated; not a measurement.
{"formula": "Pt12Ga3Si", "space_group": "P4/mmm", "property": "orbital make-up of the electronic states", "method": {"name": "r²SCAN, with Löwdin's projections of the states", "program": "our DFT code", "known_error": "In our tests on 61 crystals, our DFT code and VASP agreed within 0.05 eV on a centre and 1 point on a share nine times in ten, but another choice of orbitals often changes a share by 10 to 60% of itself, and typically moves a centre by 0.1 eV, or by 0.3 for an early metal's d and 0.7 for a metal's p."}, "notes": ["Our DFT code projects the states on free atoms' orbitals, made orthogonal by Löwdin's method, and our own script averages over energy, so counts and shares are approximate.", "A shell's centre is the mean energy of the middle 80% of its filled states, over all its element's atoms, and its marks are the means around their 10% and 90% points. Its count includes its share of the bonds, so a formally empty shell has one too.", "Energies are from the Fermi level, and states are counted down to −12 eV, or −17 for Ga 4s, Ga 4p and Si 3p. A shell may have gaps between its marks, so its centre is a mean and needn't be a level. Weight in a distant band can pull a mark far out, and the centre too.", "Densities of states are of both spins, and are converged to about 5%, except beside narrow peaks and in dips. Those at the Fermi level are averaged over about 0.1 eV, so beside a steep edge they take in its tail.", "The rest of the states lies in shells that aren't named, such as most elements' outer s, or in no orbital, as between the atoms. Most metals' empty p shells aren't projected on, so their neighbours' counts and shares take in part of that weight.", "These states are calculated without spin–orbit coupling, which would split Pt 5d."], "structure": {"cell": {"a": 3.9, "c": 15.596}, "sites": [["Pt", "1a", 0, 0, 0], ["Pt", "1b", 0, 0, 0.5], ["Pt", "2g", 0, 0, 0.2522], ["Pt", "4i", 0, 0.5, 0.1255], ["Pt", "4i", 0, 0.5, 0.3782], ["Ga", "1c", 0.5, 0.5, 0], ["Ga", "2h", 0.5, 0.5, 0.2477], ["Si", "1d", 0.5, 0.5, 0.5]], "relaxed_in": "r²SCAN", "starting_structure": "a guess, made by putting other elements into a known structure and scaling its cell"}, "values": {"filled_shells": {"Pt 5d": {"electrons_per_atom": 8.9, "centre_eV": -3.56, "lower_mark_eV": -6.2, "upper_mark_eV": -1.1}, "Ga 4s": {"electrons_per_atom": 1.3, "centre_eV": -6.69, "lower_mark_eV": -9.7, "upper_mark_eV": -0.7}, "Ga 4p": {"electrons_per_atom": 2.1, "centre_eV": -4.98, "lower_mark_eV": -8.0, "upper_mark_eV": -1.7}, "Si 3p": {"electrons_per_atom": 2.5, "centre_eV": -5.68, "lower_mark_eV": -8.0, "upper_mark_eV": -2.1}}, "states_at_the_fermi_level_per_eV_per_atom": 0.53, "mean_states_per_eV_per_atom_in_ranges_from_the_fermi_level": {"−1.5 to 0 eV": 0.79, "−0.3 to 0 eV": 0.56, "0 to 0.3 eV": 0.43, "0 to 1.5 eV": 0.28}, "shares_at_the_fermi_level_percent": {"Pt 5d": 98, "the rest": 1}, "states_at_the_fermi_level_per_eV_per_atom_of_its_element": {"Pt 5d": 0.69, "Ga 4s": 0.008, "Ga 4p": 0.012, "Si 3p": 0.014}}, "ground_state": {"method": "r²SCAN", "program": "our DFT code", "energy_above_hull_meV_per_atom": 72, "magnetic_order": "none"}, "notes_on_the_results": {"notes": ["Within 1.5 eV of the Fermi level the density of states, per eV and atom and averaged over about 0.1 eV, is highest (1.25) at the lower end of that range. Within 1.5 eV of the Fermi level it is lowest (0.11) at +0.70 eV."]}, "run_times": {"this_property": ["Our DFT code, r²SCAN single point with density of states (16 atoms, 243 k-points, 1,445-point k-mesh for the density of states): 17 s on 16 vCPUs (AMD EPYC)."]}}